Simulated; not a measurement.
{"series": "The ideal strength of corundum-type crystals in tension along [0 0 0 1]", "what_changes": "the crystal", "about": "These values are gathered from the members' own records, and the series may have further members that aren't given here. A pair of members is compared in the methods that have both. The methods disagree on it if two put it in opposite orders, each by more than any stated margin, and it's otherwise too close to tell if one is within that margin. Signs are counted likewise. A percentage is null where the mean size is within the margin. Agreement between methods doesn't show that they're right.", "quantities": [{"quantity": "the peak stress, in GPa", "methods_and_checks": ["The ideal strength is the first peak of the true stress against the engineering strain, along a path that keeps the cell's periodicity and the symmetry that the load leaves. It is an upper bound for a crystal with no defects, and real ones usually fail far below it. Each functional followed its own path in VASP 6.6.1 (a patched build), but any value of HSE06's is an estimate from a single point. On the cases calculated so far, the main method missed its check against published measurements, most of them taken from abstracts or at second hand: the limit in tension should be at least the strength of the best whiskers, nanowires and sheets, and was 2.4 times that at the median of 31 axes. But it was over 10% below in 5, mostly fcc metals along [1 1 0], whose measurements are themselves doubtful. Over all, the order was right in 84% of the pairs whose measurements differ by over 30%."], "members": [{"member": "corundum-type Al2O3", "note": "In r²SCAN the path becomes unstable at about 13.9% strain and 56.9 GPa, which is 85% of its highest stress, by a long elastic wave that runs along about (0.5, 0.9, 0) in x, y and z and moves the atoms along (-0.3, 0.2, 1). Beyond that the crystal would leave this path. It may fail there, or turn into a less symmetric form that carries more, which wasn't followed.", "r2SCAN": 67.3, "PBEsol": 63.6, "RPBE": 53.2, "HSE06": 66.3}, {"member": "corundum-type Ga2O3", "note": "In r²SCAN the path becomes unstable at about 11.4% strain and 34.0 GPa, which is 69% of its highest stress, by a long elastic wave that runs along about (0.5, 0.9, 0) in x, y and z and moves the atoms along (-0.3, 0.1, 1). Beyond that the crystal would leave this path. It may fail there, or turn into a less symmetric form that carries more, which wasn't followed.", "r2SCAN": 49.3, "PBEsol": 46.6, "RPBE": 35.1, "HSE06": 48.8}], "agreement": {"margin": 0.2, "all methods": {"on_each_member's_sign": {"agree": 2, "disagree": 0}, "on_each_pair's_order": {"agree": 1, "disagree": 0}}, "PBEsol against r2SCAN": {"on_each_member's_sign": {"agree": 2, "disagree": 0}, "on_each_pair's_order": {"agree": 1, "disagree": 0}, "mean_difference": -3.2, "mean_absolute_difference_as_percent_of_the_mean_size": 5.5, "mean_absolute_difference_in_changes_between_members_as_percent_of_their_mean_size": 5.6}, "RPBE against r2SCAN": {"on_each_member's_sign": {"agree": 2, "disagree": 0}, "on_each_pair's_order": {"agree": 1, "disagree": 0}, "mean_difference": -14.1, "mean_absolute_difference_as_percent_of_the_mean_size": 24.3, "mean_absolute_difference_in_changes_between_members_as_percent_of_their_mean_size": 0.6}, "HSE06 against r2SCAN": {"on_each_member's_sign": {"agree": 2, "disagree": 0}, "on_each_pair's_order": {"agree": 1, "disagree": 0}, "mean_difference": -0.75, "mean_absolute_difference_as_percent_of_the_mean_size": 1.3, "mean_absolute_difference_in_changes_between_members_as_percent_of_their_mean_size": 2.8}}}, {"quantity": "the strain at the peak, in per cent", "methods_and_checks": ["The ideal strength is the first peak of the true stress against the engineering strain, along a path that keeps the cell's periodicity and the symmetry that the load leaves. It is an upper bound for a crystal with no defects, and real ones usually fail far below it. Each functional followed its own path in VASP 6.6.1 (a patched build), but any value of HSE06's is an estimate from a single point. On the cases calculated so far, the main method missed its check against published measurements, most of them taken from abstracts or at second hand: the limit in tension should be at least the strength of the best whiskers, nanowires and sheets, and was 2.4 times that at the median of 31 axes. But it was over 10% below in 5, mostly fcc metals along [1 1 0], whose measurements are themselves doubtful. Over all, the order was right in 84% of the pairs whose measurements differ by over 30%."], "members": [{"member": "corundum-type Al2O3", "note": "In r²SCAN the path becomes unstable at about 13.9% strain and 56.9 GPa, which is 85% of its highest stress, by a long elastic wave that runs along about (0.5, 0.9, 0) in x, y and z and moves the atoms along (-0.3, 0.2, 1). Beyond that the crystal would leave this path. It may fail there, or turn into a less symmetric form that carries more, which wasn't followed.", "r2SCAN": 20.0, "PBEsol": 20.0, "RPBE": 17.5}, {"member": "corundum-type Ga2O3", "note": "In r²SCAN the path becomes unstable at about 11.4% strain and 34.0 GPa, which is 69% of its highest stress, by a long elastic wave that runs along about (0.5, 0.9, 0) in x, y and z and moves the atoms along (-0.3, 0.1, 1). Beyond that the crystal would leave this path. It may fail there, or turn into a less symmetric form that carries more, which wasn't followed.", "r2SCAN": 20.0, "PBEsol": 20.0, "RPBE": 16.8}], "agreement": {"margin": 2.0, "all methods": {"on_each_member's_sign": {"agree": 2, "disagree": 0}, "on_each_pair's_order": {"agree": 0, "disagree": 0, "too_close_to_tell": 1}}, "PBEsol against r2SCAN": {"on_each_member's_sign": {"agree": 2, "disagree": 0}, "on_each_pair's_order": {"agree": 0, "disagree": 0, "too_close_to_tell": 1}, "mean_difference": 0.0, "mean_absolute_difference_as_percent_of_the_mean_size": 0.0, "mean_absolute_difference_in_changes_between_members_as_percent_of_their_mean_size": null}, "RPBE against r2SCAN": {"on_each_member's_sign": {"agree": 2, "disagree": 0}, "on_each_pair's_order": {"agree": 0, "disagree": 0, "too_close_to_tell": 1}, "mean_difference": -2.85, "mean_absolute_difference_as_percent_of_the_mean_size": 14.2, "mean_absolute_difference_in_changes_between_members_as_percent_of_their_mean_size": null}}}]}